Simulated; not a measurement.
{"series": "Adsorption of AlMe3 on amorphous Al₂O₃", "what_changes": "how the surface is ended", "about": "These values are gathered from the members' own records, and the series may have further members that aren't given here. A pair of members is compared in the methods that have both. The methods disagree on it if two put it in opposite orders, each by more than any stated margin, and it's otherwise too close to tell if one is within that margin. Signs are counted likewise. A percentage is null where the mean size is within the margin. Agreement between methods doesn't show that they're right.", "quantities": [{"quantity": "adsorption energy, in eV", "methods_and_checks": ["Plane-wave PAW DFT, with one adsorbate in a periodic slab's cell. A learned potential proposed the poses, r²SCAN+rVV10 relaxed the best, and the other functionals took its lowest structure, which they relaxed again on metals and left as it was elsewhere, so another form may be lower in them. Each value is for the lowest structure found in which the adsorbate stays whole, counted from the clean slab and the free adsorbate, and is negative for binding. A member that reacted in every start, or in effect in its lowest structure, is missing. Reactions weren't searched for and no barrier was calculated, so a member with no remark on a lower product may be only metastable too. Members can also differ in their cell, as each one's coverage shows, and unlike surfaces in their slab's thickness and in how fully they're ended."], "members": [{"member": "bare amorphous Al₂O₃", "note": "0.9 per nm²; Al bonded to the surface's O at 1.80 Å; counted from the monomer, though its vapour can be largely dimers; the search also met a lower product of a reaction, at -3.16 eV in r²SCAN+rVV10; its class is unchecked against measurements. ", "r²SCAN+rVV10": -2.61, "rev-vdW-DF2": -2.33, "RPBE-D3": -2.25, "HSE06-D3": -2.68, "ωB97M-V": -2.54}, {"member": "amorphous Al₂O₃ with 7.2 F per nm²", "note": "0.9 per nm²; Al bonded to the surface's F at 1.81 Å, with 1 Al–C bond much stretched, with 1 Al–O and 1 Al–F bonds of the slab opened; counted from a metastable form of the clean slab; counted from the monomer, though its vapour can be largely dimers; the search also met a lower product of a reaction, at -2.04 eV in r²SCAN+rVV10; its class is unchecked against measurements; its own record has a doubt", "r²SCAN+rVV10": -1.47, "rev-vdW-DF2": -1.33, "RPBE-D3": -1.32, "HSE06-D3": -1.47, "ωB97M-V": -1.44}, {"member": "amorphous Al₂O₃ with 7.2 OH per nm²", "note": "0.9 per nm²; Al bonded to the surface's O at 1.90 Å, with 1 O–H bond of the slab opened; counted from a metastable form of the clean slab; counted from the monomer, though its vapour can be largely dimers; the search also met a lower product of a reaction, at -1.95 eV in r²SCAN+rVV10; its class is unchecked against measurements", "r²SCAN+rVV10": -1.9, "rev-vdW-DF2": -1.6, "RPBE-D3": -1.59, "HSE06-D3": -1.93, "ωB97M-V": -1.89}], "agreement": {"margin": 0.05, "all methods": {"on_each_member's_sign": {"agree": 3, "disagree": 0}, "on_each_pair's_order": {"agree": 3, "disagree": 0}}, "rev-vdW-DF2 against r²SCAN+rVV10": {"on_each_member's_sign": {"agree": 3, "disagree": 0}, "on_each_pair's_order": {"agree": 3, "disagree": 0}, "mean_difference": 0.24, "mean_absolute_difference_as_percent_of_the_mean_size": 12.0, "mean_absolute_difference_in_changes_between_members_as_percent_of_their_mean_size": 14.0}, "RPBE-D3 against r²SCAN+rVV10": {"on_each_member's_sign": {"agree": 3, "disagree": 0}, "on_each_pair's_order": {"agree": 3, "disagree": 0}, "mean_difference": 0.273, "mean_absolute_difference_as_percent_of_the_mean_size": 13.7, "mean_absolute_difference_in_changes_between_members_as_percent_of_their_mean_size": 18.4}, "HSE06-D3 against r²SCAN+rVV10": {"on_each_member's_sign": {"agree": 3, "disagree": 0}, "on_each_pair's_order": {"agree": 3, "disagree": 0}, "mean_difference": -0.0333, "mean_absolute_difference_as_percent_of_the_mean_size": 1.7, "mean_absolute_difference_in_changes_between_members_as_percent_of_their_mean_size": 6.1}, "ωB97M-V against r²SCAN+rVV10": {"on_each_member's_sign": {"agree": 3, "disagree": 0}, "on_each_pair's_order": {"agree": 3, "disagree": 0}, "mean_difference": 0.0367, "mean_absolute_difference_as_percent_of_the_mean_size": 1.8, "mean_absolute_difference_in_changes_between_members_as_percent_of_their_mean_size": 5.3}}}]}